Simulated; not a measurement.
{"material": "amorphous Al₅₁Si₄₉ oxynitride with 28% N", "family": "silicate, aluminate and oxynitride glasses", "design": {"Al": 51, "Mg": 0, "Sr": 0, "La": 0, "Y": 0, "Sc": 0, "Ta": 0, "Ti": 0, "nitrogen": 28}, "nominal_atomic_percent": {"Al": 20.15, "Si": 19.36, "O": 43.55, "N": 16.94}, "method": "One small cell of this glass, which a learned potential quenched from the melt. r²SCAN in the DFT code relaxed the atoms without spin, in a cell whose volume the potential had set, and HSE06 was run on the result. A gap lies between a cell's highest filled and lowest empty levels at Γ, so tail and defect states count. The formation energy is from the elements' crystals and O₂ and N₂ molecules, with no correction. The quench is many orders of magnitude faster than any real melt's, and the glass has no hydrogen or pores, so a deposited film may be denser or lighter. This composition may crystallise, unmix or lose nitrogen when it is really melted.", "check_against_measurements": "None of these values has been checked against measurements.", "atoms_in_the_cell": {"Al": 16, "N": 14, "O": 35, "Si": 16}, "shows_crystalline_order": false, "formation_energy_ev_per_atom": -2.402, "r2scan_gap_ev": 3.306, "hse06_gap_ev": 4.217, "relaxation": {"converged": true, "steps": 6, "energy_change_ev": -0.111, "largest_force_left_ev_per_angstrom": 0.046}, "structure_from_the_learned_potential": {"cubic_cell_side_angstrom": 9.939, "positions_angstrom": {"Al": [[7.16, 2.663, 0.684], [0.576, 2.496, 6.82], [2.315, 0.534, 6.886], [4.684, 9.065, 1.47], [3.933, 8.346, 4.771], [7.949, 3.463, 7.726], [7.968, 7.27, 2.048], [6.765, 9.057, 8.501], [8.938, 0.373, 0.427], [4.557, 2.056, 0.725], [6.15, 2.711, 5.074], [5.448, 1.728, 7.805], [1.414, 7.791, 5.528], [8.694, 4.532, 5.013], [2.012, 0.629, 1.812], [6.159, 5.783, 4.392]], "N": [[8.222, 6.108, 5.973], [8.214, 8.99, 5.905], [2.932, 6.58, 5.31], [9.581, 6.437, 1.667], [8.482, 9.695, 8.706], [9.11, 3.432, 6.386], [5.427, 5.835, 6.213], [3.793, 8.432, 3.009], [2.124, 6.012, 2.595], [7.347, 7.106, 3.718], [6.867, 1.098, 4.402], [3.32, 7.159, 7.963], [1.301, 2.975, 8.505], [0.584, 8.049, 7.133]], "O": [[5.956, 1.868, 9.494], [3.621, 3.28, 9.893], [5.081, 5.888, 9.385], [6.162, 0.255, 7.168], [0.087, 7.636, 4.429], [3.634, 0.59, 1.062], [3.543, 7.601, 0.713], [8.686, 2.811, 9.427], [3.298, 4.503, 7.384], [6.979, 4.141, 4.435], [2.298, 1.581, 3.229], [9.796, 4.598, 3.658], [6.251, 9.524, 2.061], [6.434, 2.85, 6.904], [7.293, 5.074, 8.33], [8.009, 1.39, 1.641], [0.614, 1.294, 0.729], [6.828, 4.322, 0.825], [0.392, 0.711, 6.947], [8.948, 8.806, 1.349], [7.06, 6.927, 0.619], [2.583, 4.023, 4.235], [4.45, 2.338, 4.861], [0.665, 3.945, 1.179], [1.488, 8.728, 1.851], [2.408, 9.589, 8.414], [4.677, 5.538, 3.497], [6.717, 7.479, 7.88], [2.015, 2.05, 5.818], [2.602, 9.233, 5.589], [5.761, 2.19, 2.051], [5.283, 8.751, 9.54], [5.501, 8.753, 5.265], [1.066, 7.56, 9.624], [3.696, 1.865, 7.713]], "Si": [[6.708, 9.753, 5.573], [6.61, 5.585, 9.841], [0.535, 5.183, 2.319], [0.412, 2.862, 9.936], [2.892, 2.454, 4.469], [0.288, 7.811, 1.052], [6.891, 6.167, 7.011], [4.397, 7.349, 9.265], [3.134, 5.488, 3.909], [2.724, 7.543, 2.152], [9.34, 9.331, 7.237], [2.976, 3.256, 8.405], [6.716, 0.971, 2.71], [8.474, 7.494, 4.964], [1.834, 8.079, 8.279], [3.795, 5.953, 6.758]]}}, "structure_relaxed_by_dft": {"cubic_cell_side_angstrom": 9.939, "positions_angstrom": {"Al": [[7.163, 2.681, 0.696], [0.556, 2.476, 6.804], [2.31, 0.523, 6.897], [4.683, 9.063, 1.46], [3.931, 8.356, 4.782], [7.958, 3.485, 7.713], [7.964, 7.284, 2.048], [6.772, 9.046, 8.479], [8.939, 0.382, 0.422], [4.548, 2.086, 0.737], [6.153, 2.733, 5.064], [5.449, 1.745, 7.793], [1.403, 7.767, 5.541], [8.692, 4.512, 5.005], [2.023, 0.621, 1.827], [6.17, 5.783, 4.382]], "N": [[8.183, 6.086, 5.948], [8.205, 8.962, 5.924], [2.94, 6.577, 5.301], [9.576, 6.439, 1.667], [8.483, 9.684, 8.707], [9.094, 3.4, 6.367], [5.423, 5.804, 6.209], [3.815, 8.417, 3.006], [2.119, 6.01, 2.6], [7.35, 7.116, 3.709], [6.843, 1.096, 4.409], [3.326, 7.162, 7.957], [1.295, 2.964, 8.495], [0.594, 8.034, 7.148]], "O": [[5.947, 1.905, 9.493], [3.6, 3.307, 9.907], [5.089, 5.883, 9.412], [6.171, 0.271, 7.162], [0.083, 7.603, 4.443], [3.646, 0.604, 1.073], [3.565, 7.608, 0.704], [8.683, 2.808, 9.42], [3.288, 4.504, 7.394], [6.988, 4.137, 4.403], [2.323, 1.582, 3.232], [9.793, 4.596, 3.648], [6.239, 9.539, 2.067], [6.425, 2.882, 6.907], [7.297, 5.084, 8.337], [7.994, 1.393, 1.637], [0.613, 1.297, 0.726], [6.855, 4.344, 0.843], [0.4, 0.694, 6.961], [8.968, 8.82, 1.347], [7.079, 6.945, 0.605], [2.559, 4.022, 4.246], [4.449, 2.355, 4.862], [0.651, 3.944, 1.174], [1.501, 8.711, 1.858], [2.405, 9.59, 8.432], [4.686, 5.504, 3.486], [6.659, 7.474, 7.859], [2.023, 2.051, 5.827], [2.598, 9.219, 5.605], [5.764, 2.222, 2.055], [5.294, 8.757, 9.542], [5.503, 8.748, 5.268], [1.076, 7.562, 9.628], [3.699, 1.869, 7.732]], "Si": [[6.712, 9.739, 5.573], [6.628, 5.596, 9.844], [0.535, 5.189, 2.322], [0.411, 2.872, 9.929], [2.891, 2.461, 4.479], [0.289, 7.81, 1.047], [6.878, 6.164, 7.001], [4.413, 7.346, 9.248], [3.142, 5.482, 3.904], [2.742, 7.525, 2.144], [9.347, 9.31, 7.235], [2.969, 3.26, 8.41], [6.691, 0.985, 2.722], [8.47, 7.472, 4.959], [1.843, 8.083, 8.284], [3.797, 5.952, 6.751]]}}, "run_times": ["a learned potential's quench at 7 K/ps in LAMMPS, 4 melts to a run, 4 runs (400 to 402 atoms): 5,157 to 5,577 s each on 4 vCPUs (AMD EPYC).", "a learned potential's quench of 6 small cells in LAMMPS (81 atoms): 384 s on 4 vCPUs (AMD EPYC).", "r²SCAN relaxation, 6 runs (81 atoms): 18 to 48 s each on 16 vCPUs (AMD EPYC).", "r²SCAN single point, 6 runs (81 atoms): 6 to 10 s each on 16 vCPUs (AMD EPYC).", "HSE06 single point, 6 runs (81 atoms): 12 to 24 s each on 16 vCPUs (AMD EPYC, Intel Xeon)."]}